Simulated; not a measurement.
{"formula": "BaAlSi", "space_group": "P6_3/mmc", "property": "orbital make-up of the electronic states", "method": {"name": "r²SCAN, with Löwdin's projections of the states", "program": "our DFT code", "known_error": "In our tests on 61 crystals, our DFT code and VASP agreed within 0.05 eV on a centre and 1 point on a share nine times in ten, but another choice of orbitals often changes a share by 10 to 60% of itself, and typically moves a centre by 0.1 eV, or by 0.3 for an early metal's d and 0.7 for a metal's p."}, "notes": ["Our DFT code projects the states on free atoms' orbitals, made orthogonal by Löwdin's method, and our own script averages over energy, so counts and shares are approximate.", "A shell's centre is the mean energy of the middle 80% of its filled states, over all its element's atoms, and its marks are the means around their 10% and 90% points. Its count includes its share of the bonds, so a formally empty shell has one too.", "Energies are from the Fermi level, and states are counted down to −17 eV. A shell may have gaps between its marks, so its centre is a mean and needn't be a level. Weight in a distant band can pull a mark far out, and the centre too.", "Densities of states are of both spins, and are converged to about 5%, except beside narrow peaks and in dips. Those at the Fermi level are averaged over about 0.1 eV, so beside a steep edge they take in its tail.", "The rest of the states lies in shells that aren't named, such as most elements' outer s, or in no orbital, as between the atoms. Most metals' empty p shells aren't projected on, so their neighbours' counts and shares take in part of that weight.", "The empty d shell of Ba is projected on for the shares, and not for the counts.", "The d shell of Ba is wide enough to take in part of the neighbours' states, so its weight at the Fermi level can be too high.", "These states are calculated without spin–orbit coupling, which would split Ba 5p."], "structure": {"cell": {"a": 4.304, "c": 31.264}, "sites": [["Ba", "2a", 0, 0, 0], ["Ba", "4e", 0, 0, 0.1667], ["Al", "2c", "1/3", "2/3", 0.25], ["Al", "4f", "1/3", "2/3", 0.0836], ["Si", "2d", "1/3", "2/3", 0.75], ["Si", "4f", "1/3", "2/3", 0.583]], "relaxed_in": "r²SCAN", "starting_structure": "a guess, made by putting other elements into another crystal's structure, and relaxing or resizing it with learned potentials"}, "values": {"filled_shells": {"Ba 5p": {"electrons_per_atom": 6.0, "centre_eV": -13.75, "lower_mark_eV": -14.0, "upper_mark_eV": -13.2}, "Al 3p": {"electrons_per_atom": 2.5, "centre_eV": -3.0, "lower_mark_eV": -9.0, "upper_mark_eV": -0.3}, "Si 3p": {"electrons_per_atom": 3.5, "centre_eV": -2.66, "lower_mark_eV": -5.7, "upper_mark_eV": -1.3}}, "states_at_the_fermi_level_per_eV_per_atom": 0.46, "mean_states_per_eV_per_atom_in_ranges_from_the_fermi_level": {"−1.5 to 0 eV": 0.33, "−0.3 to 0 eV": 0.53, "0 to 0.3 eV": 0.46, "0 to 1.5 eV": 0.44}, "shares_at_the_fermi_level_percent": {"Ba 5d": 56, "Al 3p": 24, "Si 3p": 12, "the rest": 8}, "states_at_the_fermi_level_per_eV_per_atom_of_its_element": {"Ba 5d": 0.77, "Al 3p": 0.33, "Si 3p": 0.17}}, "ground_state": {"method": "r²SCAN", "program": "our DFT code", "energy_above_hull_meV_per_atom": 0, "magnetic_order": "none"}, "notes_on_the_results": {"notes": ["Within 1.5 eV of the Fermi level the density of states, per eV and atom and averaged over about 0.1 eV, is highest (0.68) at +1.25 eV. Within 1.5 eV of the Fermi level it is lowest (0.007) at −0.95 eV."]}, "run_times": {"this_property": ["Our DFT code, r²SCAN single point with density of states, 2 runs (18 atoms, 300 k-points, 972-point k-mesh for the density of states): 45 to 47 s each on 16 vCPUs (Intel Xeon).", "Of these, the runs added for the analysis of the shells (methods run: r²SCAN) used 13 vCPU-minutes.", "Of these, the runs added for the analysis of the Fermi level (methods run: r²SCAN) used 12 vCPU-minutes.", "A calculation may also rest on runs that weren't added for it."]}}